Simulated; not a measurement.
{"reaction": "IrCl(CO)3 + SiF2 → Ir(SiClF2)(CO)3", "what": "Insertion in the gas: SiF2 inserts into the Ir–Cl bond.", "about": "One reaction of two uncharged molecules in the gas. The first is a precursor for atomic layer or chemical vapour deposition, a fragment of one or the product of its earlier exchanges, and the other a co-reactant, etchant, by-product or radical that it may meet. Such reactions run where doses overlap, and are only analogues of those on a surface. The reaction was listed by rule, so the same pair may react faster in another way, and its molecules may never have been made. Each is taken as a monomer, though some, such as BH3 and many of Al's, dimerise. Formulas show which atoms are joined, and no multiple bonds.", "method": {"program": "PySCF 2.15.1, in Gaussian basis sets with density fitting. Elements beyond Kr have scalar-relativistic core potentials, and lighter ones no relativity.", "search": "The learned potential OrbMol-v2 searched each molecule's shapes, conformers and spins. It sought the path from random guesses with the bonds half made, and by drawing the free molecules together, and followed each saddle down on both sides. Isomers of one complex are taken to interconvert freely.", "structures": "The lowest few forms of each molecule and the lowest path's saddles were relaxed in ωB97X-D3(BJ), in def2-TZVP with def2-SVP on C and H. So were that path's intermediates, and the reactants' complex and the deepest one where the potential binds them by over 34 kJ/mol, in one whole spin. That functional also gave the harmonic vibrations (by finite differences), the dipoles, the Mayer bond orders and the Hirshfeld charges, whose free atoms are spherical, spin-restricted Hartree–Fock ones.", "energies": "Single points on those structures in def2-TZVPD, with no counterpoise correction. ωB97M-V is the main method, and each molecule has the spin that is lowest in it. Open shells are unrestricted, and so is a singlet saddle, pair's complex or molecule with a partly filled d shell, where ωB97X-D3(BJ) finds that lower. Those states were tested for stability only in that functional, from which the others start. The d⁰ molecules of Cr, Ru and Os were tested too, unless a doubt says otherwise, but are taken as open shells only where all four functionals prefer that by 8 kJ/mol or more, since exact exchange favours it. Other singlet molecules are restricted and untested. r²SCAN has no exact exchange, and usually puts barriers too low. Spin–orbit coupling is left out, but for the levels of free O, OH and halogen atoms, which are from separate first-order PBE0 runs in our DFT code.", "CCSD(T)": "On restricted Hartree–Fock orbitals with a frozen core, in def2-TZVPP, plus MP2's change on going to def2-QZVPP. It isn't extrapolated to a complete basis. Transition metals' outer s and p shells, and the d shells of Ga to Br and In to I, are correlated in these valence bases with no counterpoise correction, which overbinds their saddles and complexes (by up to 26 kJ/mol, or 39%, in a few tests in MP2).", "thermal_terms": "Ideal gases at 1 bar, of rigid rotors with unscaled harmonic vibrations, each in one conformer. The entropy of modes under about 100 cm⁻¹ is damped by Grimme's formula. All the methods share these terms.", "rates": "Transition-state theory from the free reactants over each saddle, with Eckart's tunnelling. That is in series with their meeting, as hard spheres 5 Å across, and with the products' parting, by detailed balance with such a meeting (or for a single product, with its falling apart at kT/h). They're forward rates, in the limit of high pressure, with any complex in a steady state. An error of 10 kJ/mol changes one eightfold at 300 °C. The shared entropies' error can be tenfold too, and isn't in the spread."}, "known_errors": ["Against measurements on small molecules, ωB97M-V missed three of our five marks. Its reaction enthalpies are off by 7 kJ/mol on average (8%) in 27 cases with no transition metal, which passed, and by 20 (24%) in 14 with one, which missed. Its 16 rates of abstraction are off threefold on average, which passed. Its 12 other rates are off twentyfold, and their changes between like cases by 106%, which missed. The worst are its only two of transition metals: Ti(NMe2)4 with NH3 is ten million times too slow, for no known reason, and Fe(CO)4 with H2, which changes spin, 20,000 times too fast. Its 20 activation energies are off by 7 kJ/mol (42%), which missed. In that order CCSD(T), which lacks that Ti case, is off by 6%, 16%, elevenfold, eightfold and 21%. Four more cases have no calculated rate. Nearly all the rates are of silanes and germanes, and none is of Mo, W, Ru, Rh or Ir, nor of an exchange between centres, a silylation, an addition to an oxo or a transfer of O.", "In 47 random cases with a rate, most of them small, a separate search from other random starts gave one over ten times higher in 1 (2%), by 300,000 times, and over ten times lower in 2.", "DFT refines only the potential's lowest saddle for a stage, unless that fails. "], "molecules": {"IrCl(CO)3": {"spin": "singlet", "reacting_bonds": ["Ir–Cl 2.33 Å, order 0.75"], "charges_e": ["Ir -0.00"], "dipole_D": 2.78, "symmetry_number": 2}, "SiF2": {"spin": "singlet", "dipole_D": 1.09, "symmetry_number": 2}, "Ir(SiClF2)(CO)3": {"spin": "singlet", "reacting_bonds": ["Ir–Si 2.39 Å, order 0.80", "Si–Cl 2.05 Å, order 1.17"], "charges_e": ["Ir -0.09", "Si +0.34"], "dipole_D": 4.12, "symmetry_number": 1}}, "the_parted_bond_in_the_product": "Ir–Cl 3.66 Å, order 0.03", "reaction_enthalpy_at_298_K_kJ_mol": {"ωB97M-V": -207.3, "PW6B95-D3(BJ)": -211.7, "PBE0-D3(BJ)": -226.2, "r²SCAN-D4": -232.0, "CCSD(T)": -213.0, "range": "24.7 kJ/mol, 11% of their mean size", "signs": "agree"}, "of_which_zero_point_kJ_mol": 6.7, "reaction_entropy_at_298_K_J_mol_K": -158.6, "ωB97M-V_reaction_free_energy_at_1_bar_kJ_mol": {"100 °C": -147.5, "200 °C": -130.9, "300 °C": -114.4, "400 °C": -98.0}, "paths": [{"whole_spin": "singlet", "tries": 64, "path": "The lowest found. A lower one may exist.", "stages": [{"no_barrier": "On the potential the free reactants can fall together into the product with no barrier. ωB97X-D3(BJ) single points at 26 places on that approach, from +1 to -249 kJ/mol over those molecules in their lowest spins, show none over 4 kJ/mol, though one between two of them wouldn't show, and that functional and basis tend to bind more than ωB97M-V does."}], "lowest_complexes_found": [{"what": "the reactants' complex", "enthalpy_over_the_free_reactants_at_298_K_kJ_mol": {"ωB97M-V": -76.9, "PW6B95-D3(BJ)": -72.8, "PBE0-D3(BJ)": -91.6, "r²SCAN-D4": -99.7, "range": "26.9 kJ/mol, 32% of their mean size", "signs": "agree"}, "entropy_at_298_K_J_mol_K": -168.9, "parting": ["Ir–Cl 2.43 Å, order 0.61"], "forming": ["Ir–Si 2.20 Å, order 1.21", "Si–Cl 4.19 Å, order 0.07"], "other_bonds_between_the_two": ["C–Si 2.92 Å, order 0.12", "C–Si 2.92 Å, order 0.12"], "charge_on_the_first_reactants_atoms_e": -0.06}]}], "rates": {"no_saddle": "The methods enter only by the reaction's free energy, so their agreement says nothing of the rate's error.", "°C": [100, 200, 300, 400], "log10_rate_constant_cm3_per_molecule_and_s": {"hard spheres": [-9.5, -9.5, -9.4, -9.4]}, "ωB97M-V_log10_chance_per_collision": [0.0, 0.0, 0.0, 0.0], "ωB97M-V_limited_at_300_°C_by": "the reactants' meeting, so this is only a ceiling, and the need to line up can make the real rate far lower"}, "doubts": ["A single product has to lose its energy in collisions, so at a reactor's low pressure the rate can be far lower, or the product may fall apart in another way."], "run_times": ["search over shapes, conformers and spins, with the learned potential OrbMol-v2, 3 runs (3 to 11 atoms): 10 to 67 s each on 4 vCPUs (AMD EPYC).", "ωB97X-D3(BJ) relaxations and vibrations, and single points in four functionals, in PySCF, 2 runs (8 to 11 atoms): 920 to 3,676 s each on 16 vCPUs (Intel Xeon).", "ωB97X-D3(BJ) relaxations and vibrations, and single points in four functionals, in PySCF (3 atoms): 40 s on 4 vCPUs (AMD EPYC).", "search for a reaction's path, with the learned potential OrbMol-v2 (11 atoms): 182 s on 16 vCPUs (AMD EPYC).", "ωB97X-D3(BJ) single points along a path, in PySCF (11 atoms): 861 s on 16 vCPUs (AMD EPYC).", "ωB97X-D3(BJ) relaxation of a complex, its vibrations, and single points in four functionals, in PySCF (11 atoms): 1,200 s on 16 vCPUs (AMD EPYC).", "CCSD(T) in a triple-zeta basis, and MP2 in that and a quadruple-zeta one, in PySCF (8 atoms): 1,254 s on 16 vCPUs (AMD EPYC).", "CCSD(T) in a triple-zeta basis, and MP2 in that and a quadruple-zeta one, in PySCF (3 atoms): 43 s on 4 vCPUs (AMD EPYC).", "CCSD(T) in a triple-zeta basis, and MP2 in that and a quadruple-zeta one, in PySCF (11 atoms): 4,475 s on 32 vCPUs (AMD EPYC)."]}